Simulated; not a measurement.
{"formula": "TlTaSi3O9", "space_group": "P-6c2", "property": "effective masses", "method": {"name": "r²SCAN without spin–orbit coupling or phonons, as the bare bands' conductivity masses, averaged over each edge's carriers at 300 K", "program": "The DFT code and BoltzTraP2 26.3.1"}, "notes": ["A carrier's mass is the harmonic mean over directions.", "The distance to the next band is the least at one k-point, among the states within 0.1 eV of the edge.", "Spin–orbit coupling on its heavy atoms can change the masses markedly.", "The remaining notes are on the crystal's structure and ground state.", "In a wide-gap oxide of Ti, V, Nb, Ta, Mo or W, the gap in r²SCAN is typically 0 to 15% below the measured edge of absorption, by our tests.", "With spin–orbit coupling a gap in r²SCAN is usually too narrow, so it needn't be nearer the real one than the gap without."], "caution": "Some of these results are doubtful; see the notes after them.", "structure": {"cell": {"a": 6.847, "c": 9.831}, "sites": [["Tl", "2a", 0, 0, 0], ["Ta", "2c", "1/3", "2/3", 0], ["Si", "6k", 0.4564, 0.0533, 0.25], ["O", "6k", 0.4202, 0.2718, 0.25], ["O", "12l", 0.0943, 0.4347, 0.1154]], "relaxed_in": "r²SCAN", "starting_structure": "a guess, made by putting other elements into another crystal's structure, and relaxing or resizing it with learned potentials"}, "values": {"electron_mass_mₑ": 2.9, "electron_masses_by_direction_mₑ": {"in the ab plane": 19, "along c": 1.1}, "electron_density_of_states_mass_mₑ": 10, "effective_density_of_conduction_states_at_300_K_per_cm3": 8.1e+20, "conduction_bottom_at": "M", "distance_to_the_next_conduction_band_eV": 0.0, "hole_mass_mₑ": 3.5, "hole_masses_by_direction_mₑ": {"in the ab plane": 3.6, "along c": 3.3}, "hole_density_of_states_mass_mₑ": 5.5, "effective_density_of_valence_states_at_300_K_per_cm3": 3.2e+20, "valence_top_at": "K", "distance_to_the_next_valence_band_eV": 0.01}, "ground_state": {"method": "r²SCAN", "program": "dft", "energy_above_hull_meV_per_atom": 0, "magnetic_order": "none"}, "notes_on_the_results": {"on_the_method": {"known_error": "We have no test on bands as narrow as its holes', whose masses depend strongly on the functional, and whose real carriers often hop as small polarons."}}, "run_times": {"this_property": ["r²SCAN single point with band energies, 5 runs (28 atoms, 48 k-points): from 15 s (bands at 21 k-points) to 2.0 min (bands at 320 k-points) on 16 vCPUs, summing to 4.8 min.", "BoltzTraP2, band interpolation and Boltzmann transport (28 atoms, 11 bands, 252 irreducible k-points): 6 s on 4 vCPUs (AMD EPYC).", "Together these used 76 vCPU-minutes."]}}